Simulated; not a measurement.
{"series": "Adsorption of the methylchlorosilanes on fluorinated monoclinic HfO₂(001), with 7.6 bridging F per nm²", "what_changes": "the number of Cl", "about": "These values are gathered from the members' own records, and the series may have further members that aren't given here. A pair of members is compared in the methods that have both. The methods disagree on it if two put it in opposite orders, each by more than any stated margin, and it's otherwise too close to tell if one is within that margin. Signs are counted likewise. A percentage is null where the mean size is within the margin. Agreement between methods doesn't show that they're right.", "quantities": [{"quantity": "adsorption energy, in eV", "methods_and_checks": ["Plane-wave PAW DFT, with one adsorbate in a periodic slab's cell. A learned potential proposed the poses, r²SCAN+rVV10 relaxed the best, and the other functionals took its lowest structure, which they relaxed again on metals and left as it was elsewhere, so another form may be lower in them. Each value is for the lowest structure found in which the adsorbate stays whole, counted from the clean slab and the free adsorbate, and is negative for binding. A member that reacted in every start, or in effect in its lowest structure, is missing. Reactions weren't searched for and no barrier was calculated, so a member with no remark on a lower product may be only metastable too. Members can also differ in their cell, as each one's coverage shows, and unlike surfaces in their slab's thickness and in how fully they're ended."], "members": [{"member": "SiMe4", "note": "0.9 per nm²; C bonded to the surface's Hf at 2.81 Å; counted from a metastable form of the clean slab; its class is unchecked against measurements", "r²SCAN+rVV10": -0.62, "rev-vdW-DF2": -0.47, "RPBE-D3": -0.52, "HSE06-D3": -0.71, "ωB97M-V": -0.66}, {"member": "SiMe3Cl", "note": "0.9 per nm²; Cl bonded to the surface's Hf at 2.81 Å; counted from a metastable form of the clean slab; the search also met a lower product of a reaction, at -1.47 eV in r²SCAN+rVV10; its class is unchecked against measurements", "r²SCAN+rVV10": -0.83, "rev-vdW-DF2": -0.68, "RPBE-D3": -0.64, "HSE06-D3": -0.91, "ωB97M-V": -0.88}, {"member": "SiCl4", "note": "0.9 per nm²; Cl bonded to the surface's Hf at 3.00 Å; counted from a metastable form of the clean slab; the search also met a lower product of a reaction, at -1.68 eV in r²SCAN+rVV10; its class is unchecked against measurements", "r²SCAN+rVV10": -0.57, "rev-vdW-DF2": -0.43, "RPBE-D3": -0.4, "HSE06-D3": -0.69, "ωB97M-V": -0.61}], "agreement": {"margin": 0.05, "all methods": {"on_each_member's_sign": {"agree": 3, "disagree": 0}, "on_each_pair's_order": {"agree": 2, "disagree": 0, "too_close_to_tell": 1}}, "rev-vdW-DF2 against r²SCAN+rVV10": {"on_each_member's_sign": {"agree": 3, "disagree": 0}, "on_each_pair's_order": {"agree": 2, "disagree": 0, "too_close_to_tell": 1}, "mean_difference": 0.147, "mean_absolute_difference_as_percent_of_the_mean_size": 21.8, "mean_absolute_difference_in_changes_between_members_as_percent_of_their_mean_size": 3.8}, "RPBE-D3 against r²SCAN+rVV10": {"on_each_member's_sign": {"agree": 3, "disagree": 0}, "on_each_pair's_order": {"agree": 2, "disagree": 0, "too_close_to_tell": 1}, "mean_difference": 0.153, "mean_absolute_difference_as_percent_of_the_mean_size": 22.8, "mean_absolute_difference_in_changes_between_members_as_percent_of_their_mean_size": 34.6}, "HSE06-D3 against r²SCAN+rVV10": {"on_each_member's_sign": {"agree": 3, "disagree": 0}, "on_each_pair's_order": {"agree": 2, "disagree": 0, "too_close_to_tell": 1}, "mean_difference": -0.0967, "mean_absolute_difference_as_percent_of_the_mean_size": 14.4, "mean_absolute_difference_in_changes_between_members_as_percent_of_their_mean_size": 15.4}, "ωB97M-V against r²SCAN+rVV10": {"on_each_member's_sign": {"agree": 3, "disagree": 0}, "on_each_pair's_order": {"agree": 2, "disagree": 0, "too_close_to_tell": 1}, "mean_difference": -0.0433, "mean_absolute_difference_as_percent_of_the_mean_size": 6.4, "mean_absolute_difference_in_changes_between_members_as_percent_of_their_mean_size": 3.8}}}]}